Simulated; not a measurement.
{"formula": "Ni8RuS8", "space_group": "Fm-3m", "property": "magnetocrystalline anisotropy and orbital moments", "method": {"name": "r²SCAN with spin–orbit coupling, by second variation with a local stand-in for r²SCAN's exchange–correlation kernel in the spins' response", "program": "dft", "known_error": "We haven't tested its orbital moments against measurements."}, "notes": ["Orbital moments are means over a site's atoms, within atomic spheres, in second variation, and positive where parallel to the atom's spin.", "The finest k-mesh has 216 points, with 139 empty bands and a smearing of 0.1 eV.", "An element's sites are numbered as they come in the structure."], "caution": "The crystal's structure or ground state is in some doubt; see the notes after the results.", "values": {"anisotropy_constant_MJ_per_m3": null, "spin_magnetisation_T": 0.09, "orbital_moments_μB": {"spins along a": {"Ni": 0.004, "Ru": 0.005}}}, "structure": {"cell": {"a": 9.94}, "sites": [["Ni", "32f", 0.3737, 0.3737, 0.3737], ["Ru", "4a", 0, 0, 0], ["S", "8c", 0.25, 0.25, 0.25], ["S", "24e", 0.2401, 0, 0]], "relaxed_in": "r²SCAN", "starting_structure": "a guess, made by putting other elements into another crystal's structure, and relaxing or resizing it with learned potentials"}, "ground_state": {"method": "r²SCAN", "program": "dft", "energy_above_hull_meV_per_atom": 0, "magnetic_order": "ferromagnetic", "kind_of_order_is_decided_in_this_method": false}, "notes_on_the_results": {"notes": ["Spin–orbit coupling is added to the collinear state by second variation. In r²SCAN the spin moments within atomic spheres are Ni 0.20, Ru −0.05, S2 0.05 μB.", "The crystal and its order are cubic, so to second order in the coupling no direction is favoured. The fourth-order constant that is left isn't calculated. In a metal it is usually some hundredths of a MJ/m³, but can be much more where an atom has a large orbital moment.", "The remaining notes are on the crystal's structure and ground state.", "The magnetic order is undecided, since the lowest states are too close to rank with confidence. DFT often gives a metal weak moments that the real one lacks, so this one's may not be real."]}, "run_times": {"this_property": ["r²SCAN single point with force-theorem magnetic anisotropy (17 atoms, 6×6×6 k-mesh, spin-polarised): 41 s on 16 vCPUs (AMD EPYC)."]}}